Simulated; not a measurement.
{"material": "YCoGe2", "structure_type": "space group Cmcm", "space_group": "Cmcm (63)", "method": "Plane-wave PAW DFT, on a perfect, fully ordered crystal. r²SCAN, PBEsol and RPBE each relaxed it at 0 K within its space group, and searched its primitive cell for a lower electronic or magnetic state. Each keeps its own lattice. The main method is r²SCAN, whose lattice and moments any further method takes, with no such search. Spin–orbit coupling is left out unless it's named. The values are thermal means at 295 K over the interpolated bands' Fermi surface, of both spins. ρλ is the resistivity times the mean free path if every state has the same path, and at equal specularity and reflection a lower one usually means that walls and grain boundaries cost less. Its mean is that of the mean conductivity. The ballistic conductance is per area of the named plane. Sheets are counted in the double-zone scheme where the space group sticks bands together. A separate HSE06 run did search for a lower state, and the doubts give its result. These values have no lab check of their own.", "conventional_cell_by_method": {"r²SCAN": {"a_A": 4.1337, "b_A": 16.4335, "c_A": 4.1242}, "PBEsol": {"a_A": 4.0867, "b_A": 16.3576, "c_A": 4.108}, "RPBE": {"a_A": 4.1822, "b_A": 16.7023, "c_A": 4.2017}}, "primitive_cell_in_r²SCAN": {"vectors_A": [[2.0668, -8.2167, 0.0], [2.0668, 8.2167, 0.0], [0.0, 0.0, 4.1242]], "fractional_sites": [["Y", 0.8903, 0.1097, 0.25], ["Y", 0.1097, 0.8903, 0.75], ["Co", 0.6813, 0.3187, 0.25], ["Co", 0.3187, 0.6813, 0.75], ["Ge", 0.545, 0.455, 0.25], ["Ge", 0.455, 0.545, 0.75], ["Ge", 0.2505, 0.7495, 0.25], ["Ge", 0.7495, 0.2505, 0.75]]}, "doubts": ["Some of these results are doubtful; see the notes after them."], "by_method": {"r²SCAN": {"rho_lambda_1e-16_ohm_m2": {"along a": 11.6, "along b": 36.2, "along c": 9.3, "mean": 13.5}, "ballistic_conductance_1e15_S_m2": {"(001)": 0.7, "(100)": 0.598, "(010)": 0.306, "(110)": 0.588, "(101)": 0.659, "(011)": 0.685, "(111)": 0.65, "mean over all planes": 0.554}, "area_of_both_spins_per_A2": 22.6, "mean_speed_1e5_m_s": 5.98, "states_per_eV_and_atom": 0.422}, "PBEsol": {"rho_lambda_1e-16_ohm_m2": {"along a": 11.3, "along b": 34.5, "along c": 9.15, "mean": 13.2}, "ballistic_conductance_1e15_S_m2": {"(001)": 0.71, "(100)": 0.613, "(010)": 0.317, "(110)": 0.602, "(101)": 0.676, "(011)": 0.696, "(111)": 0.667, "mean over all planes": 0.567}, "area_of_both_spins_per_A2": 23.1, "mean_speed_1e5_m_s": 5.68, "states_per_eV_and_atom": 0.451}, "RPBE": {"rho_lambda_1e-16_ohm_m2": {"along a": 11.7, "along b": 35.3, "along c": 9.38, "mean": 13.6}, "ballistic_conductance_1e15_S_m2": {"(001)": 0.692, "(100)": 0.59, "(010)": 0.309, "(110)": 0.579, "(101)": 0.656, "(011)": 0.677, "(111)": 0.648, "mean over all planes": 0.551}, "area_of_both_spins_per_A2": 22.4, "mean_speed_1e5_m_s": 5.41, "states_per_eV_and_atom": 0.496}, "r²SCAN with spin–orbit coupling": {"rho_lambda_1e-16_ohm_m2": {"along a": 11.7, "along b": 37.0, "along c": 9.37, "mean": 13.7}, "ballistic_conductance_1e15_S_m2": {"(001)": 0.694, "(100)": 0.594, "(010)": 0.301, "(110)": 0.584, "(101)": 0.653, "(011)": 0.679, "(111)": 0.644, "mean over all planes": 0.549}, "area_of_both_spins_per_A2": 22.4, "mean_speed_1e5_m_s": 5.93, "states_per_eV_and_atom": 0.422}, "LAK": {"rho_lambda_1e-16_ohm_m2": {"along a": 11.6, "along b": 37.8, "along c": 9.35, "mean": 13.7}, "ballistic_conductance_1e15_S_m2": {"(001)": 0.698, "(100)": 0.596, "(010)": 0.296, "(110)": 0.585, "(101)": 0.652, "(011)": 0.683, "(111)": 0.643, "mean over all planes": 0.548}, "area_of_both_spins_per_A2": 22.4, "mean_speed_1e5_m_s": 6.05, "states_per_eV_and_atom": 0.411}, "TASK": {"rho_lambda_1e-16_ohm_m2": {"along a": 11.6, "along b": 36.8, "along c": 9.24, "mean": 13.5}, "ballistic_conductance_1e15_S_m2": {"(001)": 0.701, "(100)": 0.597, "(010)": 0.305, "(110)": 0.586, "(101)": 0.661, "(011)": 0.686, "(111)": 0.652, "mean over all planes": 0.554}, "area_of_both_spins_per_A2": 22.6, "mean_speed_1e5_m_s": 6.34, "states_per_eV_and_atom": 0.398}, "HSE06": {"rho_lambda_1e-16_ohm_m2": {"along a": 11.7, "along b": 37.5, "along c": 9.34, "mean": 13.7}, "ballistic_conductance_1e15_S_m2": {"(001)": 0.704, "(100)": 0.593, "(010)": 0.293, "(110)": 0.582, "(101)": 0.647, "(011)": 0.687, "(111)": 0.639, "mean over all planes": 0.547}, "area_of_both_spins_per_A2": 22.3, "mean_speed_1e5_m_s": 7.58, "states_per_eV_and_atom": 0.326}}, "mean_rho_lambda": {"range_across_methods_as_percent_of_their_mean": 3.5, "over_copper's_in_the_same_functional": {"r²SCAN": 2.06, "PBEsol": 2.03, "RPBE": 1.97, "r²SCAN with spin–orbit coupling": 2.08, "LAK": 2.07, "TASK": 2.06, "HSE06": 2.08}}, "sheets_in_r²SCAN_at_0_K_with_at_least_1_percent_of_the_area": [{"copies": 1, "form": "open", "percent_of_the_area": 32.0, "mean_speed_1e5_m_s": 5.5}, {"copies": 1, "form": "open", "percent_of_the_area": 24.0, "mean_speed_1e5_m_s": 6.85}, {"copies": 2, "form": "open", "percent_of_the_area": 43.0, "mean_speed_1e5_m_s": 5.82}], "percent_of_the_projected_states_within_0.1_eV_of_the_Fermi_level_in_r²SCAN": {"Y s": 1, "Y p": 1, "Y d": 26, "Co s": 1, "Co p": 2, "Co d": 42, "Ge s": 3, "Ge p": 23, "Ge d": 1}, "notes_on_the_results": {"doubts": ["In HSE06 the program warned of a possible lower state, with a gap or unpaired spins, though true metals can get that warning too. A search of the primitive cell found one 11 meV an atom lower, with opposed moments of up to 0.98 µB. All other HSE06 values here are of the higher state. In HSE06 the lower one's mean ρλ is 19.1e-16 Ω m², or 1.39 times the higher one's. Hybrids tend to overstate metals' magnetism, and no finer mesh was tried, so the real crystal may have no such state."]}, "run_times": ["r²SCAN relaxation of the crystal, with a search for lower electronic states, in the DFT code (8 atoms): 273 s on 32 vCPUs (AMD EPYC).", "PBEsol relaxation of the crystal, with a search for lower electronic states, in the DFT code (8 atoms): 122 s on 32 vCPUs (AMD EPYC).", "RPBE relaxation of the crystal, with a search for lower electronic states, in the DFT code (8 atoms): 184 s on 32 vCPUs (Intel Xeon).", "r²SCAN Fermi surface, in the DFT code (8 atoms): 112 s on 16 vCPUs (AMD EPYC 9755).", "PBEsol Fermi surface, in the DFT code (8 atoms): 45 s on 16 vCPUs (AMD EPYC 9755).", "RPBE Fermi surface, in the DFT code (8 atoms): 42 s on 16 vCPUs (Intel Xeon 6975P-C).", "r²SCAN with spin–orbit coupling Fermi surface, in the DFT code (8 atoms): 209 s on 16 vCPUs (Intel Xeon 6975P-C).", "LAK Fermi surface, in the DFT code (8 atoms): 60 s on 16 vCPUs (AMD EPYC 9755).", "TASK Fermi surface, in the DFT code (8 atoms): 79 s on 16 vCPUs (Intel Xeon).", "HSE06 Fermi surface, in the DFT code (8 atoms): 238 s on 16 vCPUs (Intel Xeon 6975P-C).", "HSE06 Fermi surface after a search for lower electronic states, in the DFT code (8 atoms): 2,887 s on 16 vCPUs (Intel Xeon 6975P-C)."]}